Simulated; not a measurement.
{"series": "Adsorption of aniline on bixbyite In₂O₃(111)", "what_changes": "how the surface is ended", "about": "These values are gathered from the members' own records, and the series may have further members that aren't given here. A pair of members is compared in the methods that have both. The methods disagree on it if two put it in opposite orders, each by more than any stated margin, and it's otherwise too close to tell if one is within that margin. Signs are counted likewise. A percentage is null where the mean size is within the margin. Agreement between methods doesn't show that they're right.", "quantities": [{"quantity": "adsorption energy, in eV", "methods_and_checks": ["Plane-wave PAW DFT, with one adsorbate in a periodic slab's cell. A learned potential proposed the poses, r²SCAN+rVV10 relaxed the best, and the other functionals took its lowest structure, which they relaxed again on metals and left as it was elsewhere, so another form may be lower in them. Each value is for the lowest structure found in which the adsorbate stays whole, counted from the clean slab and the free adsorbate, and is negative for binding. A member that reacted in every start, or in effect in its lowest structure, is missing. Reactions weren't searched for and no barrier was calculated, so a member with no remark on a lower product may be only metastable too. Members can also differ in their cell, as each one's coverage shows, and unlike surfaces in their slab's thickness and in how fully they're ended."], "members": [{"member": "bare bixbyite In₂O₃(111)", "note": "0.6 per nm²; N bonded to the surface's In at 2.43 Å, hydrogen-bonded", "r²SCAN+rVV10": -1.79, "rev-vdW-DF2": -1.46, "RPBE-D3": -1.37, "HSE06-D3": -1.81, "ωB97M-V": -1.83}, {"member": "fluorinated bixbyite In₂O₃(111), with 3.4 bridging F per nm²", "note": "0.6 per nm²; N bonded to the surface's In at 2.33 Å, hydrogen-bonded; its class is unchecked against measurements", "r²SCAN+rVV10": -2.04, "rev-vdW-DF2": -1.7, "RPBE-D3": -1.61, "HSE06-D3": -2.08, "ωB97M-V": -2.1}, {"member": "fluorinated bixbyite In₂O₃(111), with 10.1 F per nm²", "note": "0.6 per nm²; N bonded to the surface's In at 2.26 Å, hydrogen-bonded, with 1 In–O bond of the slab opened; its class is unchecked against measurements", "r²SCAN+rVV10": -1.76, "rev-vdW-DF2": -1.54, "RPBE-D3": -1.48, "HSE06-D3": -1.81, "ωB97M-V": -1.88}, {"member": "hydroxylated bixbyite In₂O₃(111), with 3.4 bridging OH per nm²", "note": "0.6 per nm²; N bonded to the surface's In at 2.40 Å, hydrogen-bonded, with 1 In–O bond of the slab opened; its class is unchecked against measurements", "r²SCAN+rVV10": -1.66, "rev-vdW-DF2": -1.3, "RPBE-D3": -1.22, "HSE06-D3": -1.77, "ωB97M-V": -1.7}], "agreement": {"margin": 0.05, "all methods": {"on_each_member's_sign": {"agree": 4, "disagree": 0}, "on_each_pair's_order": {"agree": 3, "disagree": 0, "too_close_to_tell": 3}}, "rev-vdW-DF2 against r²SCAN+rVV10": {"on_each_member's_sign": {"agree": 4, "disagree": 0}, "on_each_pair's_order": {"agree": 5, "disagree": 0, "too_close_to_tell": 1}, "mean_difference": 0.312, "mean_absolute_difference_as_percent_of_the_mean_size": 17.2, "mean_absolute_difference_in_changes_between_members_as_percent_of_their_mean_size": 36.8}, "RPBE-D3 against r²SCAN+rVV10": {"on_each_member's_sign": {"agree": 4, "disagree": 0}, "on_each_pair's_order": {"agree": 5, "disagree": 0, "too_close_to_tell": 1}, "mean_difference": 0.392, "mean_absolute_difference_as_percent_of_the_mean_size": 21.7, "mean_absolute_difference_in_changes_between_members_as_percent_of_their_mean_size": 41.9}, "HSE06-D3 against r²SCAN+rVV10": {"on_each_member's_sign": {"agree": 4, "disagree": 0}, "on_each_pair's_order": {"agree": 3, "disagree": 0, "too_close_to_tell": 3}, "mean_difference": -0.055, "mean_absolute_difference_as_percent_of_the_mean_size": 3.0, "mean_absolute_difference_in_changes_between_members_as_percent_of_their_mean_size": 23.9}, "ωB97M-V against r²SCAN+rVV10": {"on_each_member's_sign": {"agree": 4, "disagree": 0}, "on_each_pair's_order": {"agree": 5, "disagree": 0, "too_close_to_tell": 1}, "mean_difference": -0.065, "mean_absolute_difference_as_percent_of_the_mean_size": 3.6, "mean_absolute_difference_in_changes_between_members_as_percent_of_their_mean_size": 22.2}}}]}